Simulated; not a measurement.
{"material": "perovskite DyAlO₃, stress-free", "wanted": "its energy against competing phases", "series": ["perovskite AAlO₃, stress-free: A changes"], "method": "Plane-wave PAW DFT in VASP 6.6.1 (a patched build, r10), at 0 K and without spin, in a neutral periodic cell, Dy₄Al₄O₁₂. It has a cutoff of 600 eV, mostly the GW potentials, a correction for Pulay stress, and 16 k-points, moved a quarter of a step off Γ. The 4f shell of Dy is held in the core. The learned potential PET-MAD searched for distortions from 34 shaken starts, and PBEsol relaxed its lowest minimum. Each functional relaxed the atoms and the lattice itself, and went on downhill wherever a vibration at Γ was unstable, alone or with a strain, whose stiffness was taken from the learned potential. So only distortions with this cell's period were tried. Each other phase has its own search and relaxations, in a cell and on a k-mesh of its own. The ilmenite-type and 4H hexagonal cells had no test of their vibrations in DFT. HSE06's energies are for the r²SCAN+rVV10 structures, as PBEsol's on a fine k-mesh plus the hybrid's change from it on a coarse one.", "definitions": "A formula unit is that of the undoped host, DyAlO₃, with its share of any added or missing atoms. Energies have no zero-point or thermal part, and no surfaces. A cell's framework is the bonds of the cations on Al's sites, up to 1.3 times each one's mean length. The cell counts as its phase while it keeps most of the ideal framework's bonds, gains few others, and keeps roughly its shape, so it may be tilted, distorted, or rebuilt around a dopant. Coordinations are Hoppe's effective ones.", "known_errors": ["These energies have no check against measurements for such oxides.", "In four cases, finer k-meshes moved these energies by up to 1.5 meV per formula unit (6% of that difference), and HSE06's by up to 4 meV (1% of that one).", "The learned potential slightly favours polar forms. Of the first 135 cells that were searched again from another seed, two ended lower, by 1 and 4 meV per formula unit. "], "the ilmenite-type phase's energy over the perovskite one's, in meV per formula unit": {"r²SCAN+rVV10": 1032.7, "PBEsol": 935.9, "LDA": 1034.7, "HSE06": 916.2, "methods_agree_on_the_sign": "yes"}, "the 4H hexagonal phase's energy over the perovskite one's, in meV per formula unit": {"r²SCAN+rVV10": 596.9, "PBEsol": 564.0, "LDA": 637.4, "HSE06": 527.0, "methods_agree_on_the_sign": "yes"}, "each_phase_in_r²SCAN+rVV10": {"perovskite": {"space_group": "Pnma", "a_b_c_A": [3.699, 3.699, 3.681], "volume_per_formula_unit_A3": 50.35, "mean_bond_A_and_coordination": {"Dy": [2.364, 7.5], "Al": [1.901, 6.0]}, "framework's_bonds": {"ideal": 24, "lost": 0, "new": 0}, "largest_shift_from_an_ideal_site_A": 0.45, "HSE06_gap_eV": 7.43}, "ilmenite-type": {"space_group": "R-3", "a_b_c_A": [5.19, 5.19, 14.348], "volume_per_formula_unit_A3": 55.79, "mean_bond_A_and_coordination": {"Dy": [2.245, 5.5], "Al": [1.938, 5.9]}, "framework's_bonds": {"ideal": 12, "lost": 0, "new": 0}, "largest_shift_from_an_ideal_site_A": 0.1, "HSE06_gap_eV": 6.45}, "4H hexagonal": {"space_group": "P31c", "a_b_c_A": [5.258, 5.258, 8.945], "volume_per_formula_unit_A3": 53.54, "mean_bond_A_and_coordination": {"Dy": [2.302, 5.9], "Al": [1.894, 5.9]}, "framework's_bonds": {"ideal": 24, "lost": 0, "new": 0}, "largest_shift_from_an_ideal_site_A": 0.67, "HSE06_gap_eV": 6.84}}, "run_times": ["a search with the learned potential PET-MAD, 4 runs (10 to 20 atoms): 33 to 103 s each on 16 vCPUs (AMD EPYC, Intel Xeon).", "PBEsol relaxation in VASP, 7 runs (10 to 20 atoms): 20 to 246 s each on 16 vCPUs (AMD EPYC, Intel Xeon).", "PBEsol forces on displaced atoms in VASP, 2 runs (20 atoms): 236 to 279 s each on 16 vCPUs (AMD EPYC, Intel Xeon).", "r²SCAN+rVV10 relaxation in VASP, 3 runs (10 to 20 atoms): 193 to 627 s each on 16 vCPUs (AMD EPYC, Intel Xeon).", "PBEsol permittivity and Born charges by perturbation theory in VASP, 2 runs (20 atoms): 299 to 408 s each on 16 vCPUs (AMD EPYC).", "r²SCAN+rVV10 forces on displaced atoms in VASP, 2 runs (20 atoms): 543 to 573 s each on 16 vCPUs (AMD EPYC).", "r²SCAN+rVV10 relaxation under constant forces in VASP (20 atoms): 325 s on 16 vCPUs (AMD EPYC).", "r²SCAN+rVV10 levels on a fine mesh in VASP (20 atoms): 122 s on 16 vCPUs (Intel Xeon).", "PBEsol relaxation under constant forces in VASP (20 atoms): 88 s on 16 vCPUs (AMD EPYC).", "PBEsol levels on a fine mesh in VASP, 4 runs (10 to 20 atoms): 52 to 129 s each on 16 vCPUs (AMD EPYC, Intel Xeon).", "LDA relaxation in VASP, 3 runs (10 to 20 atoms): 19 to 109 s each on 16 vCPUs (AMD EPYC, Intel Xeon).", "LDA forces on displaced atoms in VASP (20 atoms): 255 s on 16 vCPUs (AMD EPYC).", "LDA permittivity and Born charges by perturbation theory in VASP (20 atoms): 257 s on 16 vCPUs (AMD EPYC).", "LDA relaxation under constant forces in VASP (20 atoms): 114 s on 16 vCPUs (AMD EPYC).", "LDA levels on a fine mesh in VASP (20 atoms): 95 s on 16 vCPUs (AMD EPYC).", "HSE06 single point in VASP, 3 runs (10 to 20 atoms): 129 to 185 s each on 32 vCPUs (Intel Xeon).", "dielectric-dependent hybrid single point in VASP (20 atoms): 260 s on 32 vCPUs (AMD EPYC)."]}